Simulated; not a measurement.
{"formula": "BaAu11Si", "space_group": "C2/m", "property": "orbital make-up of the electronic states", "method": {"name": "r²SCAN, with Löwdin's projections of the states", "program": "our DFT code", "known_error": "In our tests on 61 crystals, our DFT code and VASP agreed within 0.05 eV on a centre and 1 point on a share nine times in ten, but another choice of orbitals often changes a share by 10 to 60% of itself, and typically moves a centre by 0.1 eV, or by 0.3 for an early metal's d and 0.7 for a metal's p."}, "notes": ["Our DFT code projects the states on free atoms' orbitals, made orthogonal by Löwdin's method, and our own script averages over energy, so counts and shares are approximate.", "A shell's centre is the mean energy of the middle 80% of its filled states, over all its element's atoms, and its marks are the means around their 10% and 90% points. Its count includes its share of the bonds, so a formally empty shell has one too.", "Energies are from the Fermi level, and states are counted down to −12 eV, or −17 for Ba 5p and Si 3p. A shell may have gaps between its marks, so its centre is a mean and needn't be a level. Weight in a distant band can pull a mark far out, and the centre too.", "Densities of states are of both spins, and are converged to about 5%, except beside narrow peaks and in dips. Those at the Fermi level are averaged over about 0.1 eV, so beside a steep edge they take in its tail.", "The empty d shell of Ba is projected on for the shares, and not for the counts.", "The d shell of Ba is wide enough to take in part of the neighbours' states, so its weight at the Fermi level can be too high.", "These states are calculated without spin–orbit coupling, which would split Au 5d and Ba 5p."], "caution": "Some of these results are doubtful; see the notes after them.", "values": {"filled_shells": {"Ba 5p": {"electrons_per_atom": 6.0, "centre_eV": -13.61, "lower_mark_eV": -13.7, "upper_mark_eV": -12.9}, "Au 5d": {"electrons_per_atom": 9.7, "centre_eV": -4.54, "lower_mark_eV": -6.4, "upper_mark_eV": -2.7}, "Si 3p": {"electrons_per_atom": 3.1, "centre_eV": -4.5, "lower_mark_eV": -7.7, "upper_mark_eV": -0.7}}, "states_at_the_fermi_level_per_eV_per_atom": 0.25, "mean_states_per_eV_per_atom_in_ranges_from_the_fermi_level": {"−1.5 to 0 eV": 0.28, "−0.3 to 0 eV": 0.26, "0 to 0.3 eV": 0.29, "0 to 1.5 eV": 0.32}, "shares_at_the_fermi_level_percent": {"Au 5d": 24, "Si 3p": 12, "Ba 5d": 10, "the rest": 54}, "states_at_the_fermi_level_per_eV_per_atom_of_its_element": {"Ba 5d": 0.34, "Au 5d": 0.071, "Si 3p": 0.38}}, "structure": {"cell": {"a": 5.527, "b": 13.224, "c": 7.153, "beta": 103.96}, "sites": [["Ba", "2a", 0, 0, 0], ["Au", "2c", 0, 0, 0.5], ["Au", "4e", 0.25, 0.25, 0], ["Au", "8j", 0.0637, 0.3913, 0.2375], ["Au", "8j", 0.12, 0.1837, 0.3479], ["Si", "2d", 0, 0.5, 0.5]], "relaxed_in": "r²SCAN", "starting_structure": "a guess, made by putting other elements into a known structure and scaling its cell"}, "ground_state": {"method": "r²SCAN", "program": "our DFT code", "energy_above_hull_meV_per_atom": 45, "magnetic_order": "none"}, "notes_on_the_results": {"notes": ["Within 1.5 eV of the Fermi level the density of states, per eV and atom and averaged over about 0.1 eV, is highest (0.37) at +1.05 eV. Within 1.5 eV of the Fermi level it is lowest (0.24) at −1.40 eV.", "The rest of the states lies in shells that aren't named, such as most elements' outer s, or in no orbital, as between the atoms. At the Fermi level it is so large that the named shells are a poor description. Most metals' empty p shells aren't projected on, so their neighbours' counts and shares take in part of that weight."]}, "run_times": {"this_property": ["Our DFT code, r²SCAN single point with density of states, 2 runs (13 atoms, 245 k-points, 1,690-point k-mesh for the density of states): 1.9 to 2.1 min each on 16 vCPUs (Intel Xeon).", "Of these, the runs added for the analysis of the shells (methods run: r²SCAN) used 33 vCPU-minutes.", "Of these, the runs added for the analysis of the Fermi level (methods run: r²SCAN) used 31 vCPU-minutes.", "A calculation may also rest on runs that weren't added for it."]}}